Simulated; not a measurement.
{"formula": "Ca2Ni3Al9", "space_group": "Cmcm", "property": "plasma frequency and Fermi velocity", "method": {"name": "r²SCAN", "program": "The DFT code and BoltzTraP2 26.3.1", "known_error": "In our tests on 28 metals, its plasma frequencies missed the measured ones by 13% in the median and were mostly too high, most of all in the magnets Fe and FeSn, at 1.7 and 2.6 times the measured."}, "notes": ["BoltzTraP2 interpolated the bands from 220 irreducible k-points. The sums over the Fermi surface are at 300 K, without spin–orbit coupling. The plasma frequency is Drude's, unscreened. All electrons are taken to have one mean free path λ, which isn't calculated. Correlations that make electrons heavier are left out."], "values": {"plasma_frequency_eV": 3.01, "rms_fermi_velocity_1e5_m_per_s": 5.42, "resistivity_times_mean_free_path_1e-16_ohm_m2": 31.2, "lowest_plasma_frequency_eV": 2.1, "highest_plasma_frequency_eV": 3.41, "resistivity_times_mean_free_path_along_best_axis_1e-16_ohm_m2": 24.7, "resistivity_times_mean_free_path_along_worst_axis_1e-16_ohm_m2": 64.3}, "structure": {"cell": {"a": 12.754, "b": 7.466, "c": 9.287}, "sites": [["Ca", "8g", 0.161, 0.1672, 0.25], ["Ni", "4a", 0, 0, 0], ["Ni", "8e", 0.3299, 0, 0], ["Al", "4c", 0, 0.8727, 0.25], ["Al", "8f", 0, 0.3322, 0.0428], ["Al", "8g", 0.1052, 0.5538, 0.25], ["Al", "16h", 0.1684, 0.1665, 0.5718]], "relaxed_in": "r²SCAN", "starting_structure": "a guess, made by putting other elements into another crystal's structure, and relaxing or resizing it with learned potentials"}, "ground_state": {"method": "r²SCAN", "program": "dft", "energy_above_hull_meV_per_atom": 2, "magnetic_order": "none"}, "notes_on_the_results": {"notes": ["The plasma frequency is 3.41 eV along a, 3.32 along b and 2.10 along c, with a root mean square of 3.01. On their own k-mesh, these sums have 0.19 states per eV and atom at the Fermi level.", "The resistivity times λ is 24.7 × 10⁻¹⁶ Ω m² along b, 25.0 along a and 64.3 along c, with a harmonic mean of 31.2."]}, "run_times": {"this_property": ["r²SCAN single point with band energies, 5 runs (28 atoms, 135 k-points): from 16 s (bands at 220 k-points) to 56 s (bands at 320 k-points) on 16 vCPUs, summing to 2.9 min.", "BoltzTraP2, band interpolation and Boltzmann transport, 3 runs (28 atoms, 6 bands): from 2 s (37 irreducible k-points) to 4 s (220 irreducible k-points) on 4 vCPUs (AMD EPYC), summing to 9 s.", "Together these used 47 vCPU-minutes."]}}